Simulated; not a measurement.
{"formula": "Rb4BaSi3O9", "space_group": "Ama2", "property": "Bader charges", "method": {"name": "r²SCAN, with Bader's analysis of the density", "program": "our DFT code", "known_error": "In our tests on over 100 crystals, our DFT code's and VASP's mean charges of an element differed by 0.01 e in the median, and by about 0.3 e at most, in perchlorates, where our DFT code's match a calculation with all the electrons."}, "notes": ["Sites are numbered by element in the order of the structure's list, and are given only where an element's atoms differ by 0.05 e or more.", "A Bader charge is not an oxidation state: in a salt it's usually smaller, and in an alloy it also counts how the atoms share the space.", "Our own script averages the atoms' charges, and gives any maximum of the density on a bond between two like atoms of a non-metal or metalloid to those atoms.", "The remaining notes are on the crystal's structure and ground state.", "The gap in r²SCAN is typically 20 to 30% too narrow, by our tests."], "values": {"mean_charges_e": {"Rb": 0.86, "Ba": 1.63, "Si": 3.3, "O": -1.66}, "charges_of_unlike_sites_e": {"O1": -1.71, "O2": -1.64, "O3": -1.64, "O4": -1.64, "O5": -1.64, "O6": -1.71}, "mean_basin_volumes_Å3": {"Rb": 24.6, "Ba": 24.4, "Si": 2.9, "O": 17.6}}, "structure": {"cell": {"a": 11.393, "b": 8.211, "c": 12.371}, "sites": [["Rb", "4a", 0, 0, 0], ["Rb", "4a", 0, 0, 0.459], ["Rb", "4b", 0.25, 0.0535, 0.6622], ["Rb", "4b", 0.25, 0.2293, 0.9504], ["Ba", "4b", 0.25, 0.4986, 0.7125], ["Si", "4b", 0.25, 0.272, 0.4111], ["Si", "8c", 0.0325, 0.307, 0.2381], ["O", "4a", 0, 0, 0.709], ["O", "4b", 0.25, 0.0783, 0.4295], ["O", "4b", 0.25, 0.3828, 0.5175], ["O", "8c", 0.0829, 0.2829, 0.7821], ["O", "8c", 0.0966, 0.232, 0.1339], ["O", "8c", 0.1331, 0.3215, 0.3369]], "relaxed_in": "r²SCAN", "starting_structure": "a guess, made by putting other elements into another crystal's structure, and relaxing or resizing it with learned potentials"}, "ground_state": {"method": "r²SCAN", "program": "our DFT code", "energy_above_hull_meV_per_atom": 0, "magnetic_order": "none"}, "run_times": {"this_property": ["Our DFT code, r²SCAN single point with Bader charges (34 atoms, 96 k-points): 17 s on 16 vCPUs (AMD EPYC)."]}}